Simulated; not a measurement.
{"reaction": "MoO2Br2 + SiH3NHSiH3 → MoO(N(SiH3)2)(OH)Br2", "site": "SiH3NHSiH3 stands for an imide bridge. The surface is silicon nitride.", "what": "Addition across Mo=O. It breaks H–N, and makes Mo–N and H–O.", "about": "In area-selective deposition, unwanted growth often starts at a few sites or flaws of the surface that should stay bare. This is one first reaction at such a site, of a precursor, a fragment of one, an inhibitor, a co-reactant or a by-product. The second reactant is a small molecule that stands for one site of a surface, and its other groups only cap the bonds that would go on into the solid. It's free in the gas, so it lacks the solid's stiffness, crowding and neighbouring sites, and a cap that bends round and binds can set a value or a trend. Each molecule is taken as a monomer, though some dimerise, as many of Al's do. The entropies and rates are those of two free molecules, so they don't give a chance of sticking to a surface. The reaction was listed by rule, so the same pair may react faster in another way, and its molecules may never have been made. A complex may be held by a cap, and needn't be the lowest. Formulas show which atoms were joined at the start, and no multiple bonds.", "method": {"program": "PySCF 2.15.1, in Gaussian basis sets with density fitting. Elements beyond Kr have scalar-relativistic core potentials, and lighter ones no relativity.", "search": "The learned potential OrbMol-v2 searched each molecule's shapes, conformers and spins. It sought the path from random guesses with the bonds half made, and by drawing the free molecules together, and followed each saddle down on both sides. Isomers of one complex are taken to interconvert freely.", "structures": "The lowest few forms of each molecule and the lowest path's saddles were relaxed in ωB97X-D3(BJ), in def2-TZVP with def2-SVP on C and H. So were that path's intermediates, and the reactants' complex and the deepest one where the potential binds them by over 34 kJ/mol, in one whole spin. That functional also gave the harmonic vibrations (by finite differences), the dipoles, the Mayer bond orders and the Hirshfeld charges, whose free atoms are spherical, spin-restricted Hartree–Fock ones.", "energies": "Single points on those structures in def2-TZVPD, with no counterpoise correction. ωB97M-V is the main method, and each molecule has the spin that is lowest in it. Open shells are unrestricted, and so is a singlet saddle, pair's complex or molecule with a partly filled d shell, where ωB97X-D3(BJ) finds that lower. Those states were tested for stability only in that functional, from which the others start. The d⁰ molecules of Cr, Ru and Os were tested too, unless a doubt says otherwise, but are taken as open shells only where all four functionals prefer that by 8 kJ/mol or more, since exact exchange favours it. Other singlet molecules are restricted and untested. r²SCAN has no exact exchange, and usually puts barriers too low. Spin–orbit coupling is left out, but for the levels of free O, OH and halogen atoms, which are from separate first-order PBE0 runs in our DFT code.", "CCSD(T)": "On restricted Hartree–Fock orbitals with a frozen core, in def2-TZVPP, plus MP2's change on going to def2-QZVPP. It isn't extrapolated to a complete basis. Transition metals' outer s and p shells, and the d shells of Ga to Br and In to I, are correlated in these valence bases with no counterpoise correction, which overbinds their saddles and complexes (by up to 26 kJ/mol, or 39%, in a few tests in MP2).", "thermal_terms": "Ideal gases at 1 bar, of rigid rotors with unscaled harmonic vibrations, each in one conformer. The entropy of modes under about 100 cm⁻¹ is damped by Grimme's formula. All the methods share these terms.", "rates": "Transition-state theory from the free reactants over each saddle, with Eckart's tunnelling. That is in series with their meeting, as hard spheres 5 Å across, and with the products' parting, by detailed balance with such a meeting (or for a single product, with its falling apart at kT/h). They're forward rates, in the limit of high pressure, with any complex in a steady state. An error of 10 kJ/mol changes one eightfold at 300 °C. The shared entropies' error can be tenfold too, and isn't in the spread."}, "known_errors": ["Against measurements on small molecules, ωB97M-V missed three of our five marks. Its reaction enthalpies are off by 7 kJ/mol on average (8%) in 27 cases with no transition metal, which passed, and by 20 (24%) in 14 with one, which missed. Its 16 rates of abstraction are off threefold on average, which passed. Its 12 other rates are off twentyfold, and their changes between like cases by 106%, which missed. The worst are its only two of transition metals: Ti(NMe2)4 with NH3 is ten million times too slow, for no known reason, and Fe(CO)4 with H2, which changes spin, 20,000 times too fast. Its 20 activation energies are off by 7 kJ/mol (42%), which missed. In that order CCSD(T), which lacks that Ti case, is off by 6%, 16%, elevenfold, eightfold and 21%. Four more cases have no calculated rate. Nearly all the rates are of silanes and germanes, and none is of Mo, W, Ru, Rh or Ir, nor of an exchange between centres, a silylation, an addition to an oxo or a transfer of O.", "In 47 random cases with a rate, most of them small, a separate search from other random starts gave one over ten times higher in 1 (2%), by 300,000 times, and over ten times lower in 2.", "DFT refines only the potential's lowest saddle for a stage, unless that fails. ", "No site's model was checked against a measurement on a surface. So a small difference between two sites may be chance."], "molecules": {"MoO2Br2": {"spin": "singlet", "charges_e": ["Mo +0.83"], "dipole_D": 1.25, "symmetry_number": 2}, "SiH3NHSiH3": {"spin": "singlet", "reacting_bonds": ["H–N 1.01 Å, order 0.91"], "dipole_D": 0.92, "symmetry_number": 2}, "MoO(N(SiH3)2)(OH)Br2": {"spin": "singlet", "reacting_bonds": ["Mo–N 1.88 Å, order 1.15", "H–O 0.96 Å, order 0.93"], "charges_e": ["Mo +0.85"], "dipole_D": 2.74, "symmetry_number": 1}}, "the_parted_bond_in_the_product": "H–N 4.07 Å, order 0.00", "reaction_enthalpy_at_298_K_kJ_mol": {"ωB97M-V": 9.4, "PW6B95-D3(BJ)": 3.7, "PBE0-D3(BJ)": 1.0, "r²SCAN-D4": 5.4, "CCSD(T)": 12.9, "range": "11.9 kJ/mol, of values near zero", "signs": "too near zero to tell"}, "of_which_zero_point_kJ_mol": 3.5, "reaction_entropy_at_298_K_J_mol_K": -175.0, "ωB97M-V_reaction_free_energy_at_1_bar_kJ_mol": {"100 °C": 75.1, "200 °C": 92.7, "300 °C": 110.1, "400 °C": 127.2}, "paths": [{"whole_spin": "singlet", "tries": 128, "path": "The lowest found. A lower one may exist.", "stages": [{"saddle_between": "the reactants' complex and the product, by descents on the potential, whose saddle is like this one", "imaginary_mode_cm-1": "1271i", "enthalpy_over_the_free_reactants_at_298_K_kJ_mol": {"ωB97M-V": 102.0, "PW6B95-D3(BJ)": 93.0, "PBE0-D3(BJ)": 84.5, "r²SCAN-D4": 85.1, "CCSD(T)": 100.2, "range": "17.5 kJ/mol, 19% of their mean size", "signs": "agree"}, "of_which_zero_point_kJ_mol": -4.9, "entropy_at_298_K_J_mol_K": -188.6, "parting": ["H–N 1.41 Å, order 0.28"], "forming": ["Mo–N 2.17 Å, order 0.65", "H–O 1.12 Å, order 0.61"], "charge_on_the_first_reactants_atoms_e": 0.05, "structure_Å": "Mo 0.00 0.00 0.00; Br -0.72 0.94 2.07; Br -2.05 -1.31 -0.32; O 1.08 1.30 -0.61; O 1.03 -1.24 0.30; Si -1.86 1.20 -2.41; H -1.60 2.22 -3.45; H -2.97 0.33 -2.86; H -2.21 1.88 -1.13; N -0.37 0.34 -2.11; H 0.61 1.23 -1.63; Si 0.20 -0.86 -3.23; H -0.01 -0.34 -4.61; H 1.64 -1.08 -2.98; H -0.53 -2.14 -3.08"}], "lowest_complexes_found": [{"what": "the reactants' complex", "enthalpy_over_the_free_reactants_at_298_K_kJ_mol": {"ωB97M-V": -35.7, "PW6B95-D3(BJ)": -35.7, "PBE0-D3(BJ)": -35.6, "r²SCAN-D4": -29.0, "range": "6.7 kJ/mol, 20% of their mean size", "signs": "agree"}, "entropy_at_298_K_J_mol_K": -189.9, "parting": ["H–N 1.02 Å, order 0.89"], "forming": ["Mo–N 2.28 Å, order 0.44", "H–O 3.13 Å, order 0.00"], "charge_on_the_first_reactants_atoms_e": -0.17}]}], "rates": {"°C": [100, 200, 300, 400], "log10_rate_constant_cm3_per_molecule_and_s": {"ωB97M-V": [-30.0, -27.1, -25.1, -23.6], "PW6B95-D3(BJ)": [-28.8, -26.1, -24.2, -22.9], "PBE0-D3(BJ)": [-27.6, -25.1, -23.5, -22.2], "r²SCAN-D4": [-27.7, -25.2, -23.5, -22.3], "CCSD(T)": [-29.8, -26.9, -24.9, -23.5], "range": [2.4, 2.0, 1.6, 1.4]}, "ωB97M-V_log10_chance_per_collision": [-20.5, -17.6, -15.6, -14.2], "ωB97M-V_limited_at_300_°C_by": "a saddle", "ωB97M-V_tunnelling_factor_at_the_highest_saddle": [3.4, 2.0, 1.6, 1.4]}, "run_times": ["search over shapes, conformers and spins, with the learned potential OrbMol-v2, 3 runs (5 to 15 atoms): 15 to 92 s each on 4 vCPUs (AMD EPYC).", "ωB97X-D3(BJ) relaxations and vibrations, and single points in four functionals, in PySCF (5 atoms): 280 s on 8 vCPUs (AMD EPYC).", "ωB97X-D3(BJ) relaxations and vibrations, and single points in four functionals, in PySCF (10 atoms): 154 s on 4 vCPUs (Intel Xeon).", "ωB97X-D3(BJ) relaxations and vibrations, and single points in four functionals, in PySCF (15 atoms): 2,554 s on 16 vCPUs (AMD EPYC).", "search for a reaction's path, with the learned potential OrbMol-v2, 2 runs (15 atoms): 381 to 405 s each on 16 vCPUs (AMD EPYC).", "ωB97X-D3(BJ) saddle search and vibrations, and single points in four functionals, in PySCF (15 atoms): 1,521 s on 16 vCPUs (AMD EPYC).", "ωB97X-D3(BJ) relaxation of a complex, its vibrations, and single points in four functionals, in PySCF (15 atoms): 1,376 s on 16 vCPUs (AMD EPYC).", "CCSD(T) in a triple-zeta basis, and MP2 in that and a quadruple-zeta one, in PySCF, 2 runs (15 atoms): 5,311 to 8,488 s each on 32 vCPUs (AMD EPYC).", "CCSD(T) in a triple-zeta basis, and MP2 in that and a quadruple-zeta one, in PySCF, 2 runs (5 to 10 atoms): 98 to 796 s each on 8 vCPUs (AMD EPYC)."]}